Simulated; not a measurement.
{"material": "Cs2PdI6", "space_group": "Fm-3m (225)", "method": "Plane-wave PAW DFT, on a perfect, fully ordered crystal, which may really be disordered, or stable only at another pressure or temperature. The main method, r²SCAN, relaxed it at 0 K within its space group, and searched its primitive cell for a lower electronic or magnetic state.", "no_result": "In r²SCAN it has a gap, of 0.21 eV on its k-mesh, and no Fermi surface was found, so no Hall coefficient was calculated.", "structure_in_r²SCAN": {"conventional_cell": {"lengths_A": [11.5151, 11.5151, 11.5151], "angles_deg": [90.0, 90.0, 90.0]}, "primitive_vectors_A": [[0.0, 5.7576, 5.7576], [5.7576, 0.0, 5.7576], [5.7576, 5.7576, 0.0]], "fractional_sites": [["Cs", 0.25, 0.25, 0.25], ["Cs", 0.75, 0.75, 0.75], ["Pd", 0.0, 0.0, 0.0], ["I", 0.7643, 0.2357, 0.2357], ["I", 0.2357, 0.7643, 0.7643], ["I", 0.2357, 0.7643, 0.2357], ["I", 0.7643, 0.2357, 0.7643], ["I", 0.2357, 0.2357, 0.7643], ["I", 0.7643, 0.7643, 0.2357]]}, "run_times": ["r²SCAN relaxation of the crystal, with a search for lower electronic states, in the DFT code (9 atoms): 92 s on 32 vCPUs (Intel Xeon).", "r²SCAN Fermi sheets at 0 K, with their orbits in a magnetic field, in the DFT code (9 atoms): 27 s on 16 vCPUs (Intel Xeon)."]}